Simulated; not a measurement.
{"material": "Pm-3m HoMg(100) on P2₁3 ZrOS(100)", "family": "metals on semiconductors and insulators", "design": {"substrate": "ZrOS", "film": "HoMg", "fit": 1}, "method": "One abrupt interface between two stoichiometric slabs in vacuum, at 0 K, with the film strained to the substrate. Indices are on the axes of each space group's standard setting. Each crystal was relaxed beforehand in r²SCAN+rVV10 in VASP. The learned potential PET-MAD ranked its faces and endings, and with D3 chose the arrangement, and but for magnetic metals and some other magnets set the film's thinning and inner displacements and each slab's far face, which DFT holds as they are. r²SCAN+rVV10 in our DFT code (PAW, 480 eV, dipole correction) relaxed up to 6 Å on each side of the interface, and the same atoms of each slab alone, for up to three pairs of endings. The values are those of the pair with the highest work of separation less the cost of its two cuts, which is the potential's less what the bare slabs gain in DFT. Band edges are those of the unstrained bulk crystals in HSE06, plus any spin–orbit shift from r²SCAN in VASP, lined up by the atoms' potentials in each slab's middle, and followed to the interface along any field there.", "check_against_measurements": {"summary": "The barriers were compared with published measurements on 249 pairs, whatever face was measured and with a pair's two barriers related by its measured gap, and were 0.45 eV off for electrons and 0.53 for holes (root mean square), with the largest misses on wide gaps. Their differences between two substrates under one metal beat predicting none, though for electrons only narrowly without the gaps of over 5 eV, but those between two metals on one substrate didn't: they were 0.44 eV off against 0.38, though 70% of those measured at 0.2 eV or more had the right sign. The works were compared with those of 62 pairs, mostly from liquid drops on ceramics or glass and then raised by 28% (the median by which the solid metals' calculated surface energies exceed their liquids' measured surface tensions), and were 0.76 J/m² too high on average, most of all on nitrides, SiC and diamond, and their differences were worse than predicting none (1.04 against 0.54 J/m²). The dipole is unchecked. Where two metals' barriers were calculated to differ by 0.65 eV or more, the measured difference was typically a third of that, so a ranking of metals is the calculation's, and may not hold in real contacts. The 25 electron barriers that were calculated at 0.6 eV or less, with 1.5 eV or more for holes, were 0.5 eV too low on average. About a fifth of the library was added after this comparison: most of its magnets, ordered alloys and semimetals, every crystal of over 24 atoms, and those with Pr, Nd or a noble gas. Eleven electron barriers with those metals, seven of them Cr's, were then 0.77 eV off, or 0.43 without Cr on BN, which was 2.2 eV too low. Three more were stopped unfinished.", "properties": {"electron barrier": {"bar": "missed, with an error in a change of substrate of 0.63 eV, against a bar of 0.40 and 1.31 for predicting no change", "least_change_taken_as_resolved": "0.65 eV"}, "hole barrier": {"bar": "missed, with an error in a change of substrate of 0.80 eV, against a bar of 0.40 and 1.71 for predicting no change", "least_change_taken_as_resolved": "0.8 eV"}}, "failed": {"a barrier's change between two metals on one substrate": "an error of 0.44 eV, against a bar of 0.40 and 0.38 for predicting no change", "work of separation": "an error in a change of 1.04 J/m², against a bar of 0.45 and 0.54 for predicting no change"}}, "known_limit": "Against measurements of liquid metals on crystals with a gap, this method's works of separation did worse than predicting no change. They are those of ideal, clean faces, and can be many times the measured ones, above all on diamond, SiC and nitrides. Where our DFT code holds a lanthanide's 4f shell in the core, it uses pslibrary's PAW files with an added f projector. That projector was set by agreement with VASP, so a repeat in VASP isn't wholly independent.", "warnings": ["The 4f electrons of Ho are held in the core, as for a trivalent atom, by pslibrary's PAW files with an added f projector that was set by agreement with VASP.", "Nothing tests how far the two crystals would react in time, or whether this interface could be grown. Other faces, endings or oxygen contents can give very different values."], "caution": "Some of these results are doubtful; see the notes after them.", "substrate": {"formula": "ZrOS", "space_group": "P2_13", "lattice_lengths_A": [5.708, 5.708, 5.708], "face": "(100)", "cells_in_the_ending": 1, "outer_planes_before_relaxing": "S, O at 1.0 Å, Zr at 1.5 Å, Zr at 2.3 Å", "on_the_relaxed_bare_face": "each element's outermost atom lies at a depth of 0.0 Å for S, 1.0 Å for O and 1.5 Å for Zr", "hse06_gap_eV": 3.48, "r2scan_rvv10_gap_without_spin_orbit_coupling_eV": 2.82, "spin_orbit_coupling_included": true, "bare_ionisation_energy_eV": 7.72, "bare_electron_affinity_eV": 4.24}, "film": {"formula": "HoMg", "space_group": "Pm-3m", "lattice_lengths_A": [3.764, 3.764, 3.764], "face": "(100)", "cells_in_the_ending": 1, "outer_planes_before_relaxing": "Ho, Mg at 1.9 Å", "on_the_relaxed_bare_face": "each element's outermost atom lies at a depth of 0.0 Å for Ho and 1.9 Å for Mg", "note": "The lattice lengths are the unstrained crystal's, and the bare levels the strained film's.", "bare_work_function_eV": 3.03}, "fit": "5 cells of HoMg(100) on 2 of ZrOS(100), with [02-1] along [011], in 65.2 Å² and 124 atoms; the film is strained by −4.1% and −4.1% in the plane and +6.0% along its normal", "values": {"electron_barrier_eV": 0.47, "hole_barrier_eV": 3.01, "work_of_separation_J_per_m2": 2.7, "shortest_distance_across_A": 2.22, "interface_dipole_eV": -1.67}, "standard_errors": {"work_of_separation_J_per_m2": 0.07, "electron_barrier_eV": 0.1, "hole_barrier_eV": 0.1, "interface_dipole_eV": 1.03, "shortest_distance_across_A": 0.03}, "definitions": {"electron_barrier_eV": "The substrate's conduction edge less the Fermi level.", "hole_barrier_eV": "The Fermi level less the substrate's valence edge.", "work_of_separation_J_per_m2": "The energy to part the interface into two relaxed slabs, with the film still strained.", "shortest_distance_across_A": "The shortest distance between an atom of the substrate and one of the film.", "interface_dipole_eV": "How far joining raises the film's levels against the substrate's, from where a common vacuum level puts them.", "standard_errors": "Rough allowances for tied endings, a field in a slab, charge in r²SCAN's bands or a semimetal's gap on the k-mesh. They aren't statistical, and leave out the method's own error."}, "search": ["the learned potential PET-MAD, with D3's dispersion, relaxed 96 placings of 6 pairs of endings, and has a work of separation of 2.71 J/m² for this one", "ZrOS ends, before relaxing and in one cell of its face, in S, O at 1.0 Å, Zr at 1.5 Å, Zr at 2.3 Å", "HoMg ends, before relaxing and in one cell of its face, in Ho, Mg at 1.9 Å", "the potential has no spin, and was given Y in place of Ho"], "other_endings": ["in the same DFT with ZrOS ending in OS, Zr at 0.5 Å, Zr at 1.4 Å, OS at 1.9 Å, which ranks 0.05 J/m² behind: electron barrier 0.51 eV, hole barrier 2.97 eV, dipole −0.90 eV and work of separation 2.66 J/m², with a bare ionisation energy of 6.90 eV for ZrOS and Ho–O nearest across (its joined cell's furthest atom, of S, moved 2.27 Å; less sure, for a rearranged joined cell and the start of a reaction or of mixing)", "in the same DFT with ZrOS ending in Zr, OS at 0.5 Å, OS at 1.5 Å, Zr at 2.0 Å, which ranks 0.25 J/m² behind: electron barrier 0.68 eV, hole barrier 2.81 eV, dipole +0.38 eV and work of separation 2.56 J/m², with a bare ionisation energy of 5.46 eV for ZrOS and Ho–O nearest across (its joined cell's furthest atom, of S, moved 1.31 Å; less sure, for a rearranged joined cell)", "another pair of endings ties with the first, in this ranking or in the potential's alone, so its values could have come first"], "bonding": "shortest distance across 2.22 Å (Ho–O, the film's atom first); contacts within 1.17 times their covalent radii and 0.7 Å of both atoms' shortest: Ho–O 6.1 per nm² at 2.22–2.31 Å, Ho–S 12.3 per nm² at 2.54–2.94 Å, Mg–S 3.1 per nm² at 2.60–2.65 Å, Ho–Zr 3.1 per nm² at 3.07–3.57 Å", "structure": {"cell_A": [[5.708, 5.708, 0.0], [-5.708, 5.708, 0.0], [0.0, 0.0, 50.4]], "symbols": "S O Zr Zr O S S O Zr Zr O S S O Zr Zr O S S O Zr Zr O S S O Zr Zr O S S O Zr Zr O S S O Zr Zr O S S O Zr Zr O S S O Zr Zr O S S O Zr Zr O S S O Zr Zr O S S O Zr Zr O S S O Zr Zr O S S O Zr Zr O S Mg Ho Mg Ho Mg Ho Mg Ho Mg Ho Mg Ho Mg Ho Mg Ho Mg Ho Mg Ho Mg Ho Mg Ho Mg Ho Mg Ho Mg Ho Mg Ho Mg Ho Mg Ho Mg Ho Mg Ho", "substrate_atoms": 84, "positions_from_the_learned_potential_A": [[-0.16, 6.32, 7.23], [-0.41, 9.05, 8.25], [0.77, 4.81, 8.78], [-0.91, 7.59, 9.41], [0.47, 0.59, 10.14], [3.23, 5.3, 9.76], [0.46, 3.36, 11.04], [-2.37, 8.09, 10.88], [-3.83, 6.76, 11.53], [-1.82, 9.57, 12.27], [2.33, 5.16, 12.76], [-0.5, 6.18, 12.87], [2.38, 2.38, 13.79], [-0.54, 9.1, 13.86], [1.02, 4.69, 14.34], [-1.02, 7.54, 15.15], [0.54, 0.54, 15.63], [3.33, 5.24, 15.7], [0.47, 3.33, 16.64], [-2.31, 8.02, 16.71], [-3.88, 6.73, 17.19], [3.88, 3.88, 18.0], [2.31, 5.17, 18.49], [-0.47, 6.18, 18.55], [2.38, 2.38, 19.5], [-0.54, 9.1, 19.57], [1.02, 4.69, 20.05], [-1.02, 7.54, 20.86], [0.54, 0.54, 21.34], [3.33, 5.24, 21.41], [0.48, 3.34, 22.41], [-2.34, 8.0, 22.48], [-3.91, 6.71, 22.88], [3.85, 3.9, 23.62], [2.42, 5.25, 24.21], [-0.47, 6.22, 24.13], [2.32, 2.41, 25.46], [-0.68, 9.18, 25.26], [1.04, 4.72, 25.63], [-0.95, 7.4, 26.29], [-4.91, 6.08, 27.25], [-1.8, 2.87, 28.37], [-0.16, 0.61, 7.23], [-0.41, 3.35, 8.25], [0.77, 10.52, 8.78], [-0.91, 1.88, 9.41], [0.47, 6.3, 10.14], [-2.48, 5.3, 9.76], [0.46, 9.07, 11.04], [-2.37, 2.39, 10.88], [1.88, 6.76, 11.53], [-1.82, 3.86, 12.27], [-3.38, 5.16, 12.76], [5.21, 6.18, 12.87], [2.38, 8.09, 13.79], [-0.54, 3.39, 13.86], [-4.69, 4.69, 14.34], [-1.02, 1.83, 15.15], [0.54, 6.25, 15.63], [-2.38, 5.24, 15.7], [0.47, 9.03, 16.64], [-2.31, 2.31, 16.71], [1.83, 6.73, 17.19], [-1.83, 3.88, 18.0], [-3.39, 5.17, 18.49], [5.24, 6.18, 18.55], [2.38, 8.09, 19.5], [-0.54, 3.39, 19.57], [-4.69, 4.69, 20.05], [-1.02, 1.83, 20.86], [0.54, 6.25, 21.34], [-2.38, 5.24, 21.41], [0.48, 9.06, 22.39], [3.4, 8.01, 22.49], [1.82, 6.75, 22.87], [-1.87, 3.92, 23.66], [-3.35, 5.22, 24.3], [-0.44, 0.52, 24.25], [2.3, 8.06, 25.43], [-0.63, 3.64, 25.27], [0.94, 10.34, 25.67], [-0.41, 1.92, 26.37], [0.29, 5.95, 27.14], [-0.13, 9.13, 28.18], [0.08, 9.67, 43.17], [4.65, 6.24, 41.08], [0.08, 9.67, 39.03], [4.65, 6.24, 37.01], [0.08, 9.67, 35.01], [4.71, 6.21, 32.96], [0.08, 9.37, 30.88], [4.88, 6.05, 29.04], [-2.2, 2.82, 43.17], [-3.34, 5.1, 41.08], [-2.2, 2.82, 39.03], [-3.35, 5.1, 37.01], [-2.2, 2.82, 35.01], [-3.37, 5.08, 32.88], [-2.22, 2.74, 30.95], [-3.43, 5.08, 28.78], [-1.06, 6.24, 43.17], [-2.2, 8.52, 41.08], [-1.06, 6.24, 39.03], [-2.2, 8.53, 37.01], [-1.06, 6.24, 35.01], [-2.22, 8.56, 33.07], [-1.23, 6.51, 30.84], [2.69, 2.85, 28.3], [2.36, 5.1, 43.17], [1.22, 7.38, 41.08], [2.36, 5.1, 39.03], [1.22, 7.38, 37.01], [2.36, 5.1, 35.01], [1.23, 7.33, 32.99], [2.47, 5.09, 30.9], [1.76, 7.2, 28.25], [1.22, 1.67, 43.17], [0.08, 3.96, 41.08], [1.22, 1.67, 39.03], [0.08, 3.96, 37.01], [1.22, 1.68, 35.01], [0.04, 4.02, 32.94], [1.27, 1.8, 30.95], [0.1, 4.46, 28.92]], "relaxed_positions_A": [[-0.16, 6.32, 7.23], [-0.41, 9.05, 8.25], [0.77, 4.81, 8.78], [-0.91, 7.59, 9.41], [0.47, 0.59, 10.14], [3.23, 5.3, 9.76], [0.46, 3.36, 11.04], [-2.37, 8.09, 10.88], [-3.83, 6.76, 11.53], [-1.82, 9.57, 12.27], [2.33, 5.16, 12.76], [-0.5, 6.18, 12.87], [2.38, 2.38, 13.79], [-0.54, 9.1, 13.86], [1.02, 4.69, 14.34], [-1.02, 7.54, 15.15], [0.54, 0.54, 15.63], [3.33, 5.24, 15.7], [0.47, 3.33, 16.64], [-2.31, 8.02, 16.71], [-3.88, 6.73, 17.19], [3.88, 3.88, 18.0], [2.31, 5.17, 18.49], [-0.47, 6.18, 18.55], [2.38, 2.38, 19.5], [-0.54, 9.1, 19.57], [1.02, 4.69, 20.05], [-1.02, 7.54, 20.86], [0.54, 0.54, 21.34], [3.33, 5.24, 21.41], [0.48, 3.33, 22.37], [-2.33, 8.01, 22.44], [-3.89, 6.7, 22.91], [3.88, 3.88, 23.68], [2.43, 5.23, 24.19], [-0.45, 6.2, 24.12], [2.36, 2.39, 25.41], [-0.58, 9.13, 25.2], [1.11, 4.71, 25.69], [-0.92, 7.4, 26.31], [-4.9, 6.18, 27.41], [-1.77, 2.86, 28.32], [-0.16, 0.61, 7.23], [-0.41, 3.35, 8.25], [0.77, 10.52, 8.78], [-0.91, 1.88, 9.41], [0.47, 6.3, 10.14], [-2.48, 5.3, 9.76], [0.46, 9.07, 11.04], [-2.37, 2.39, 10.88], [1.88, 6.76, 11.53], [-1.82, 3.86, 12.27], [-3.38, 5.16, 12.76], [5.21, 6.18, 12.87], [2.38, 8.09, 13.79], [-0.54, 3.39, 13.86], [-4.69, 4.69, 14.34], [-1.02, 1.83, 15.15], [0.54, 6.25, 15.63], [-2.38, 5.24, 15.7], [0.47, 9.03, 16.64], [-2.31, 2.31, 16.71], [1.83, 6.73, 17.19], [-1.83, 3.88, 18.0], [-3.39, 5.17, 18.49], [5.24, 6.18, 18.55], [2.38, 8.09, 19.5], [-0.54, 3.39, 19.57], [-4.69, 4.69, 20.05], [-1.02, 1.83, 20.86], [0.54, 6.25, 21.34], [-2.38, 5.24, 21.41], [0.49, 9.05, 22.34], [3.4, 8.02, 22.46], [1.84, 6.74, 22.9], [-1.85, 3.9, 23.72], [-3.34, 5.22, 24.28], [-0.42, 0.5, 24.25], [2.36, 8.06, 25.4], [-0.56, 3.65, 25.26], [0.99, 10.36, 25.74], [-0.39, 1.91, 26.35], [0.32, 5.95, 27.16], [-0.2, 9.17, 28.17], [0.05, 9.66, 43.04], [4.62, 6.24, 40.95], [0.05, 9.66, 38.9], [4.62, 6.24, 36.88], [0.05, 9.66, 34.88], [4.69, 6.2, 32.91], [0.01, 9.36, 30.81], [4.8, 6.01, 28.95], [-2.23, 2.81, 43.04], [-3.37, 5.1, 40.95], [-2.23, 2.81, 38.9], [-3.37, 5.1, 36.88], [-2.23, 2.82, 34.88], [-3.41, 5.06, 32.75], [-2.18, 2.73, 30.89], [-3.47, 5.06, 28.76], [-1.09, 6.24, 43.04], [-2.23, 8.52, 40.95], [-1.09, 6.24, 38.9], [-2.23, 8.52, 36.88], [-1.09, 6.24, 34.88], [-2.23, 8.56, 33.06], [-1.27, 6.52, 30.82], [2.66, 2.76, 28.24], [2.34, 5.1, 43.04], [1.2, 7.38, 40.95], [2.34, 5.1, 38.9], [1.19, 7.38, 36.88], [2.34, 5.1, 34.88], [1.24, 7.33, 32.88], [2.44, 5.06, 30.86], [1.74, 7.28, 28.24], [1.2, 1.67, 43.04], [0.05, 3.96, 40.95], [1.2, 1.67, 38.9], [0.05, 3.96, 36.88], [1.19, 1.67, 34.88], [-0.01, 4.03, 32.92], [1.22, 1.85, 30.93], [0.06, 4.53, 28.9]], "largest_force_eV_per_A": 0.071}, "notes_on_the_results": {"warnings": ["The joined cell has rearranged, moving an atom of S in ZrOS by 2.3 Å, and another search could end elsewhere.", "The crystals have begun to react or mix, and the values include that. These atoms have lost at least half of their shortest bonds to their own crystal, and are bonded to the other: 1 S of ZrOS (from Zr to Ho)."]}, "run_times": ["structure search with the learned potential PET-MAD and D3 (124 atoms): 490 s on 16 vCPUs (AMD EPYC).", "r²SCAN+rVV10 potentials and edges of a bulk crystal in our DFT code (12 atoms): 5 s on 16 vCPUs (AMD EPYC).", "HSE06 band edges of a bulk crystal in our DFT code (12 atoms): 12 s on 16 vCPUs (AMD EPYC).", "r²SCAN+rVV10 relaxation of a slab in our DFT code, 7 runs (40 to 124 atoms): 28 to 340 s each on 16 vCPUs (AMD EPYC, Intel Xeon).", "r²SCAN+rVV10 single point of a slab in our DFT code, 7 runs (40 to 124 atoms): 21 to 333 s each on 16 vCPUs (AMD EPYC, Intel Xeon)."]}